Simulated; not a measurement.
{"formula": "YTiSn", "space_group": "P4/nmm", "property": "Bader charges", "method": {"name": "r²SCAN, with Bader's analysis of the density", "program": "our DFT code", "known_error": "In our tests on over 100 crystals, our DFT code's and VASP's mean charges of an element differed by 0.01 e in the median, and by about 0.3 e at most, in perchlorates, where our DFT code's match a calculation with all the electrons."}, "notes": ["A Bader charge is not an oxidation state: in a salt it's usually smaller, and in an alloy it also counts how the atoms share the space.", "Our own script averages the atoms' charges, and gives any maximum of the density on a bond between two like atoms of a non-metal or metalloid to those atoms.", "Electrons between the atoms, as in an electride, count as an atom's unless the density has a maximum there.", "The values leave out spin–orbit coupling.", "The remaining notes are on the crystal's structure and ground state.", "r²SCAN can give a metal moments that are too large, or that the real one lacks, and can choose the wrong order."], "values": {"mean_charges_e": {"Y": 1.53, "Ti": 0.7, "Sn": -2.23}, "mean_basin_volumes_Å3": {"Y": 18.1, "Ti": 16.1, "Sn": 38.4}}, "structure": {"origin_choice": 2, "cell": {"a": 4.253, "c": 8.025}, "sites": [["Y", "2c", 0.25, 0.25, 0.3448], ["Ti", "2a", 0.75, 0.25, 0], ["Sn", "2c", 0.25, 0.25, 0.7526]], "relaxed_in": "r²SCAN", "starting_structure": "a guess, made by putting other elements into another crystal's structure, and relaxing or resizing it with learned potentials"}, "ground_state": {"method": "r²SCAN", "program": "our DFT code", "energy_above_hull_meV_per_atom": 0, "magnetic_order": "ferromagnetic"}, "run_times": {"this_property": ["Our DFT code, r²SCAN single point with Bader charges (6 atoms, 576 k-points, spin-polarised): 50 s on 4 vCPUs (AMD EPYC)."]}}